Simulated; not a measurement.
{"series": "Ideal strengths of bixbyite-type Y2O3", "what_changes": "the load", "about": "These values are gathered from the members' own records, and the series may have further members that aren't given here. A pair of members is compared in the methods that have both. The methods disagree on it if two put it in opposite orders, each by more than any stated margin, and it's otherwise too close to tell if one is within that margin. Signs are counted likewise. A percentage is null where the mean size is within the margin. Agreement between methods doesn't show that they're right.", "quantities": [{"quantity": "the peak stress, in GPa", "methods_and_checks": [{"for": ["tension along [1 0 0]", "tension along [1 1 0]", "tension along [1 1 1]"], "about": "The ideal strength is the first peak of the true stress against the engineering strain, along a path that keeps the cell's periodicity and the symmetry that the load leaves. It is an upper bound for a crystal with no defects, and real ones usually fail far below it. Each functional followed its own path in VASP 6.6.1 (a patched build), but any value of HSE06's is an estimate from a single point. On the cases calculated so far, the main method missed its check against published measurements, most of them taken from abstracts or at second hand: the limit in tension should be at least the strength of the best whiskers, nanowires and sheets, and was 2.4 times that at the median of 31 axes. But it was over 10% below in 5, mostly fcc metals along [1 1 0], whose measurements are themselves doubtful. Over all, the order was right in 84% of the pairs whose measurements differ by over 30%."}, {"for": ["shear on (0 1 1) along [1 -1 1]", "shear on (0 1 1) along [1 0 0]", "shear on (0 1 1) along [1 1 -1]"], "about": "The ideal strength is the first peak of the true stress against the engineering strain, along a path that keeps the cell's periodicity and the symmetry that the load leaves. It is an upper bound for a crystal with no defects, and real ones usually fail far below it. Each functional followed its own path in VASP 6.6.1 (a patched build), but any value of HSE06's is an estimate from a single point. On the cases calculated so far, the main method missed its check against published measurements, most of them taken from abstracts or at second hand: a crystal's lowest limit in shear differed from the stress at an indenter's first pop-in by 38% (1.9 GPa) at the median of 22 crystals, and was the higher in 12, and the order was right in 83% of the pairs whose measurements differ by over 30%."}], "members": [{"member": "tension along [1 0 0]", "note": "In r²SCAN the path becomes unstable at about 18.5% strain and 34.4 GPa, which is 90% of its highest stress, by a soft phonon at Γ. Beyond that the crystal would leave this path. It may fail there, or turn into a less symmetric form that carries more, which wasn't followed. In PBEsol the structure changes abruptly, or the stress dips, just past 21.9% strain and 38.7 GPa, so its highest stress may be another form's.", "r2SCAN": 38.4, "PBEsol": 38.8, "RPBE": 33.6, "HSE06": 39.6}, {"member": "tension along [1 1 0]", "r2SCAN": 19.0, "PBEsol": 18.6, "RPBE": 14.7, "HSE06": 18.7}, {"member": "tension along [1 1 1]", "note": "In r²SCAN the path becomes unstable at very roughly 13.1% strain and 19.4 GPa, which is 96% of its highest stress, by a long elastic wave that runs along about (-0.5, 0.9, 0) in x, y and z and moves the atoms along (-0.4, -0.2, 0.9), or else by a phonon at Γ, which is imaginary in the same test. The tests place it only between 19.0 and 20.1 GPa. Beyond that the crystal would leave this path. It may fail there, or turn into a less symmetric form that carries more, which wasn't followed.", "r2SCAN": 20.3, "PBEsol": 19.5, "RPBE": 15.6, "HSE06": 19.3}, {"member": "shear on (0 1 1) along [1 -1 1]", "note": "In r²SCAN the path becomes unstable at about 23.5% strain and 11.6 GPa, which is 97% of its highest stress, by a soft phonon at Γ. Beyond that the crystal would leave this path. It may fail there, or turn into a less symmetric form that carries more, which wasn't followed.", "r2SCAN": 12.0, "PBEsol": 11.6, "RPBE": 10.8, "HSE06": 12.4}, {"member": "shear on (0 1 1) along [1 0 0]", "r2SCAN": 14.1, "PBEsol": 13.8, "RPBE": 12.3, "HSE06": 14.7}, {"member": "shear on (0 1 1) along [1 1 -1]", "r2SCAN": 12.2, "PBEsol": 11.9, "RPBE": 11.0, "HSE06": 12.6}], "agreement": {"margin": 0.2, "all methods": {"on_each_member's_sign": {"agree": 6, "disagree": 0}, "on_each_pair's_order": {"agree": 14, "disagree": 0, "too_close_to_tell": 1}}, "PBEsol against r2SCAN": {"on_each_member's_sign": {"agree": 6, "disagree": 0}, "on_each_pair's_order": {"agree": 14, "disagree": 0, "too_close_to_tell": 1}, "mean_difference": -0.3, "mean_absolute_difference_as_percent_of_the_mean_size": 2.2, "mean_absolute_difference_in_changes_between_members_as_percent_of_their_mean_size": 4.0}, "RPBE against r2SCAN": {"on_each_member's_sign": {"agree": 6, "disagree": 0}, "on_each_pair's_order": {"agree": 14, "disagree": 0, "too_close_to_tell": 1}, "mean_difference": -3.0, "mean_absolute_difference_as_percent_of_the_mean_size": 15.5, "mean_absolute_difference_in_changes_between_members_as_percent_of_their_mean_size": 19.2}, "HSE06 against r2SCAN": {"on_each_member's_sign": {"agree": 6, "disagree": 0}, "on_each_pair's_order": {"agree": 14, "disagree": 0, "too_close_to_tell": 1}, "mean_difference": 0.217, "mean_absolute_difference_as_percent_of_the_mean_size": 3.4, "mean_absolute_difference_in_changes_between_members_as_percent_of_their_mean_size": 8.5}}}, {"quantity": "the strain at the peak, in per cent", "methods_and_checks": [{"for": ["tension along [1 0 0]", "tension along [1 1 0]", "tension along [1 1 1]"], "about": "The ideal strength is the first peak of the true stress against the engineering strain, along a path that keeps the cell's periodicity and the symmetry that the load leaves. It is an upper bound for a crystal with no defects, and real ones usually fail far below it. Each functional followed its own path in VASP 6.6.1 (a patched build), but any value of HSE06's is an estimate from a single point. On the cases calculated so far, the main method missed its check against published measurements, most of them taken from abstracts or at second hand: the limit in tension should be at least the strength of the best whiskers, nanowires and sheets, and was 2.4 times that at the median of 31 axes. But it was over 10% below in 5, mostly fcc metals along [1 1 0], whose measurements are themselves doubtful. Over all, the order was right in 84% of the pairs whose measurements differ by over 30%."}, {"for": ["shear on (0 1 1) along [1 -1 1]", "shear on (0 1 1) along [1 0 0]", "shear on (0 1 1) along [1 1 -1]"], "about": "The ideal strength is the first peak of the true stress against the engineering strain, along a path that keeps the cell's periodicity and the symmetry that the load leaves. It is an upper bound for a crystal with no defects, and real ones usually fail far below it. Each functional followed its own path in VASP 6.6.1 (a patched build), but any value of HSE06's is an estimate from a single point. On the cases calculated so far, the main method missed its check against published measurements, most of them taken from abstracts or at second hand: a crystal's lowest limit in shear differed from the stress at an indenter's first pop-in by 38% (1.9 GPa) at the median of 22 crystals, and was the higher in 12, and the order was right in 83% of the pairs whose measurements differ by over 30%."}], "members": [{"member": "tension along [1 0 0]", "note": "In r²SCAN the path becomes unstable at about 18.5% strain and 34.4 GPa, which is 90% of its highest stress, by a soft phonon at Γ. Beyond that the crystal would leave this path. It may fail there, or turn into a less symmetric form that carries more, which wasn't followed. In PBEsol the structure changes abruptly, or the stress dips, just past 21.9% strain and 38.7 GPa, so its highest stress may be another form's.", "r2SCAN": 21.2, "PBEsol": 22.2, "RPBE": 21.2}, {"member": "tension along [1 1 0]", "r2SCAN": 17.5, "PBEsol": 17.5, "RPBE": 15.0}, {"member": "tension along [1 1 1]", "note": "In r²SCAN the path becomes unstable at very roughly 13.1% strain and 19.4 GPa, which is 96% of its highest stress, by a long elastic wave that runs along about (-0.5, 0.9, 0) in x, y and z and moves the atoms along (-0.4, -0.2, 0.9), or else by a phonon at Γ, which is imaginary in the same test. The tests place it only between 19.0 and 20.1 GPa. Beyond that the crystal would leave this path. It may fail there, or turn into a less symmetric form that carries more, which wasn't followed.", "r2SCAN": 15.0, "PBEsol": 13.8, "RPBE": 15.0}, {"member": "shear on (0 1 1) along [1 -1 1]", "note": "In r²SCAN the path becomes unstable at about 23.5% strain and 11.6 GPa, which is 97% of its highest stress, by a soft phonon at Γ. Beyond that the crystal would leave this path. It may fail there, or turn into a less symmetric form that carries more, which wasn't followed.", "r2SCAN": 25.6, "PBEsol": 24.5, "RPBE": 24.5}, {"member": "shear on (0 1 1) along [1 0 0]", "r2SCAN": 22.8, "PBEsol": 22.8, "RPBE": 22.0}, {"member": "shear on (0 1 1) along [1 1 -1]", "r2SCAN": 25.9, "PBEsol": 25.6, "RPBE": 24.5}], "agreement": {"margin": 2.0, "all methods": {"on_each_member's_sign": {"agree": 6, "disagree": 0}, "on_each_pair's_order": {"agree": 11, "disagree": 0, "too_close_to_tell": 4}}, "PBEsol against r2SCAN": {"on_each_member's_sign": {"agree": 6, "disagree": 0}, "on_each_pair's_order": {"agree": 12, "disagree": 0, "too_close_to_tell": 3}, "mean_difference": -0.267, "mean_absolute_difference_as_percent_of_the_mean_size": 2.8, "mean_absolute_difference_in_changes_between_members_as_percent_of_their_mean_size": 18.2}, "RPBE against r2SCAN": {"on_each_member's_sign": {"agree": 6, "disagree": 0}, "on_each_pair's_order": {"agree": 12, "disagree": 0, "too_close_to_tell": 3}, "mean_difference": -0.967, "mean_absolute_difference_as_percent_of_the_mean_size": 4.5, "mean_absolute_difference_in_changes_between_members_as_percent_of_their_mean_size": 21.1}}}]}